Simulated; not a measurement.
{"series": "Paramagnetic pairs with an interstitial H in orthorhombic Si₂N₂O, at the charge +1", "what_changes": "its partner (a small v is a vacancy)", "about": "These values are gathered from the members' own records, and the series may have further members that aren't given here. A pair of members is compared in the methods that have both. The methods disagree on it if two put it in opposite orders, each by more than any stated margin, and it's otherwise too close to tell if one is within that margin. Signs are counted likewise. A percentage is null where the mean size is within the margin. Agreement between methods doesn't show that they're right.", "quantities": [{"quantity": "the principal hyperfine coupling of ¹⁴N, for the shell and along the axis where it's largest in HSE06, in MHz", "methods_and_checks": ["These are calculated by DFT in VASP, in HSE06, a dielectric-dependent PBE0, r²SCAN and PBEsol, all at HSE06's static structure, with no spin–orbit coupling. Even in the hybrids, a small isotropic part can be off by tens of per cent or more for that reason, as each record's tests on radicals show. Each cell has one k-point. For the same spin density a coupling goes as 1/S. Against measured couplings, HSE06's median error in size was 7% for nuclei other than transition-metal guests' own, which passed our check, and 39% for those, which missed it: d³ and d⁵ ions were too small, and the d⁷ and d⁸ ions of Co, Ni and Cu too large."], "members": [{"member": "Al_Si, S = 1/2", "HSE06": 95.2, "DD-PBE0": 102.0, "r²SCAN": 91.4, "PBEsol": 47.1}, {"member": "B_Si, S = 1/2", "HSE06": 103.0, "DD-PBE0": 110.0, "r²SCAN": 108.0, "PBEsol": 57.4}, {"member": "H_i, S = 1/2", "note": "never the lowest charge", "HSE06": 18.4, "DD-PBE0": 18.6, "r²SCAN": 20.2, "PBEsol": 18.7}, {"member": "N_O, S = 1/2", "HSE06": 88.2, "DD-PBE0": 97.3, "r²SCAN": 84.3, "PBEsol": 49.6}, {"member": "O_N, S = 1/2", "note": "never the lowest charge", "HSE06": 11.0, "DD-PBE0": 11.2, "r²SCAN": 13.2, "PBEsol": 11.3}, {"member": "P_Si, S = 1/2", "note": "never the lowest charge", "HSE06": 10.2, "DD-PBE0": 10.3, "r²SCAN": 12.4, "PBEsol": 10.3}, {"member": "v_N, S = 1/2", "note": "never the lowest charge", "HSE06": 24.5, "DD-PBE0": 25.1, "r²SCAN": 27.2, "PBEsol": 21.8}], "agreement": {"margin": 1.0, "all methods": {"on_each_member's_sign": {"agree": 7, "disagree": 0}, "on_each_pair's_order": {"agree": 19, "disagree": 1, "too_close_to_tell": 1}}, "DD-PBE0 against HSE06": {"on_each_member's_sign": {"agree": 7, "disagree": 0}, "on_each_pair's_order": {"agree": 20, "disagree": 0, "too_close_to_tell": 1}, "mean_difference": 3.43, "mean_absolute_difference_as_percent_of_the_mean_size": 6.8, "mean_absolute_difference_in_changes_between_members_as_percent_of_their_mean_size": 9.1}, "r²SCAN against HSE06": {"on_each_member's_sign": {"agree": 7, "disagree": 0}, "on_each_pair's_order": {"agree": 20, "disagree": 0, "too_close_to_tell": 1}, "mean_difference": 0.886, "mean_absolute_difference_as_percent_of_the_mean_size": 6.2, "mean_absolute_difference_in_changes_between_members_as_percent_of_their_mean_size": 7.8}, "PBEsol against HSE06": {"on_each_member's_sign": {"agree": 7, "disagree": 0}, "on_each_pair's_order": {"agree": 19, "disagree": 1, "too_close_to_tell": 1}, "mean_difference": -19.2, "mean_absolute_difference_as_percent_of_the_mean_size": 38.7, "mean_absolute_difference_in_changes_between_members_as_percent_of_their_mean_size": 53.4}}}, {"quantity": "the principal hyperfine coupling of ¹⁷O, for the shell and along the axis where it's largest in HSE06, in MHz", "methods_and_checks": ["These are calculated by DFT in VASP, in HSE06, a dielectric-dependent PBE0, r²SCAN and PBEsol, all at HSE06's static structure, with no spin–orbit coupling. Even in the hybrids, a small isotropic part can be off by tens of per cent or more for that reason, as each record's tests on radicals show. Each cell has one k-point. For the same spin density a coupling goes as 1/S. Against measured couplings, HSE06's median error in size was 7% for nuclei other than transition-metal guests' own, which passed our check, and 39% for those, which missed it: d³ and d⁵ ions were too small, and the d⁷ and d⁸ ions of Co, Ni and Cu too large."], "members": [{"member": "Al_Si, S = 1/2", "HSE06": -22.3, "DD-PBE0": -22.6, "r²SCAN": -22.5, "PBEsol": -16.9}, {"member": "B_Si, S = 1/2", "HSE06": -32.0, "DD-PBE0": -32.3, "r²SCAN": -34.4, "PBEsol": -28.9}, {"member": "H_i, S = 1/2", "note": "never the lowest charge", "HSE06": -43.1, "DD-PBE0": -43.4, "r²SCAN": -49.7, "PBEsol": -43.1}, {"member": "N_O, S = 1/2", "HSE06": -4.72, "DD-PBE0": -4.04, "r²SCAN": -6.82, "PBEsol": -6.62}, {"member": "O_N, S = 1/2", "note": "never the lowest charge", "HSE06": -36.9, "DD-PBE0": -37.1, "r²SCAN": -43.1, "PBEsol": -38.3}, {"member": "P_Si, S = 1/2", "note": "never the lowest charge", "HSE06": -23.7, "DD-PBE0": -23.8, "r²SCAN": -27.9, "PBEsol": -24.0}, {"member": "v_N, S = 1/2", "note": "never the lowest charge", "HSE06": -62.8, "DD-PBE0": -63.3, "r²SCAN": -66.8, "PBEsol": -60.4}], "agreement": {"margin": 1.0, "all methods": {"on_each_member's_sign": {"agree": 7, "disagree": 0}, "on_each_pair's_order": {"agree": 21, "disagree": 0}}, "DD-PBE0 against HSE06": {"on_each_member's_sign": {"agree": 7, "disagree": 0}, "on_each_pair's_order": {"agree": 21, "disagree": 0}, "mean_difference": -0.146, "mean_absolute_difference_as_percent_of_the_mean_size": 1.1, "mean_absolute_difference_in_changes_between_members_as_percent_of_their_mean_size": 1.8}, "r²SCAN against HSE06": {"on_each_member's_sign": {"agree": 7, "disagree": 0}, "on_each_pair's_order": {"agree": 21, "disagree": 0}, "mean_difference": -3.67, "mean_absolute_difference_as_percent_of_the_mean_size": 11.4, "mean_absolute_difference_in_changes_between_members_as_percent_of_their_mean_size": 12.7}, "PBEsol against HSE06": {"on_each_member's_sign": {"agree": 7, "disagree": 0}, "on_each_pair's_order": {"agree": 21, "disagree": 0}, "mean_difference": 1.04, "mean_absolute_difference_as_percent_of_the_mean_size": 6.4, "mean_absolute_difference_in_changes_between_members_as_percent_of_their_mean_size": 14.7}}}, {"quantity": "the principal hyperfine coupling of ²⁹Si, for the shell and along the axis where it's largest in HSE06, in MHz", "methods_and_checks": ["These are calculated by DFT in VASP, in HSE06, a dielectric-dependent PBE0, r²SCAN and PBEsol, all at HSE06's static structure, with no spin–orbit coupling. Even in the hybrids, a small isotropic part can be off by tens of per cent or more for that reason, as each record's tests on radicals show. Each cell has one k-point. For the same spin density a coupling goes as 1/S. Against measured couplings, HSE06's median error in size was 7% for nuclei other than transition-metal guests' own, which passed our check, and 39% for those, which missed it: d³ and d⁵ ions were too small, and the d⁷ and d⁸ ions of Co, Ni and Cu too large."], "members": [{"member": "Al_Si, S = 1/2", "HSE06": 26.8, "DD-PBE0": 28.4, "r²SCAN": 22.9, "PBEsol": 14.8}, {"member": "B_Si, S = 1/2", "HSE06": 26.6, "DD-PBE0": 28.3, "r²SCAN": 24.0, "PBEsol": 15.8}, {"member": "H_i, S = 1/2", "note": "never the lowest charge", "HSE06": 2.48, "DD-PBE0": 2.59, "r²SCAN": 2.71, "PBEsol": 2.21}, {"member": "N_O, S = 1/2", "HSE06": 28.6, "DD-PBE0": 30.7, "r²SCAN": 25.6, "PBEsol": 18.6}, {"member": "O_N, S = 1/2", "note": "never the lowest charge", "HSE06": -2.26, "DD-PBE0": -2.26, "r²SCAN": -2.51, "PBEsol": -2.04}, {"member": "P_Si, S = 1/2", "note": "never the lowest charge", "HSE06": -2.69, "DD-PBE0": -2.69, "r²SCAN": -2.98, "PBEsol": -2.51}, {"member": "v_N, S = 1/2", "note": "never the lowest charge", "HSE06": -388.0, "DD-PBE0": -388.0, "r²SCAN": -419.0, "PBEsol": -382.0}], "agreement": {"margin": 1.0, "all methods": {"on_each_member's_sign": {"agree": 7, "disagree": 0}, "on_each_pair's_order": {"agree": 19, "disagree": 0, "too_close_to_tell": 2}}, "DD-PBE0 against HSE06": {"on_each_member's_sign": {"agree": 7, "disagree": 0}, "on_each_pair's_order": {"agree": 19, "disagree": 0, "too_close_to_tell": 2}, "mean_difference": 0.787, "mean_absolute_difference_as_percent_of_the_mean_size": 1.2, "mean_absolute_difference_in_changes_between_members_as_percent_of_their_mean_size": 0.8}, "r²SCAN against HSE06": {"on_each_member's_sign": {"agree": 7, "disagree": 0}, "on_each_pair's_order": {"agree": 19, "disagree": 0, "too_close_to_tell": 2}, "mean_difference": -5.83, "mean_absolute_difference_as_percent_of_the_mean_size": 8.6, "mean_absolute_difference_in_changes_between_members_as_percent_of_their_mean_size": 7.8}, "PBEsol against HSE06": {"on_each_member's_sign": {"agree": 7, "disagree": 0}, "on_each_pair's_order": {"agree": 19, "disagree": 0, "too_close_to_tell": 2}, "mean_difference": -3.81, "mean_absolute_difference_as_percent_of_the_mean_size": 8.3, "mean_absolute_difference_in_changes_between_members_as_percent_of_their_mean_size": 6.4}}}]}